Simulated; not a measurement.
{"series": "The size of an interstitial N in crystals with a gap, at the charge 0", "what_changes": "the host", "about": "These values are gathered from the members' own records, and the series may have further members that aren't given here. A pair of members is compared in the methods that have both. The methods disagree on it if two put it in opposite orders, each by more than any stated margin, and it's otherwise too close to tell if one is within that margin. Signs are counted likewise. A percentage is null where the mean size is within the margin. Agreement between methods doesn't show that they're right.", "quantities": [{"quantity": "the relaxation volume, in Å³", "methods_and_checks": ["Plane-wave PAW DFT, from supercells' stresses, with each method on its own lattice. Against measurements, and as a share of their mean size, HSE06 missed the volumes of 12 dopants in Si, Ge, GaAs and diamond by 20% on average, the pressure shifts of 16 levels in Si, Ge, GaAs and InP by 19%, and the traceless dipoles of 6 defects in Si and diamond by 26%, with every clear sign right. Most of those levels' shifts are largely the band's own. No other host was checked, and so no oxide or nitride."], "members": [{"member": "3C-SiC", "HSE06": 11.4, "DD-r²SCAN": 11.4, "r²SCAN": 11.6}, {"member": "4H-SiC", "HSE06": 11.2, "DD-r²SCAN": 11.3, "r²SCAN": 11.5}, {"member": "crystalline InGaZnO4 with Ga and Zn ordered", "HSE06": 12.3, "DD-r²SCAN": 11.8, "r²SCAN": 11.8}, {"member": "diamond", "HSE06": 9.7, "DD-r²SCAN": 9.8, "r²SCAN": 10.1}, {"member": "polar Hf0.5Zr0.5O2 with its cations ordered", "HSE06": 7.5, "DD-r²SCAN": 7.1, "r²SCAN": 7.3}, {"member": "silicon", "HSE06": 4.3, "DD-r²SCAN": 4.6, "r²SCAN": 4.5}, {"member": "wurtzite AlN", "DD-r²SCAN": 10.8, "r²SCAN": 11.0}, {"member": "wurtzite GaN", "HSE06": 12.0, "DD-r²SCAN": 11.8}, {"member": "wurtzite ZnO", "DD-r²SCAN": 11.6, "r²SCAN": 11.5}, {"member": "zinc-blende BN", "HSE06": 10.5, "DD-r²SCAN": 10.5, "r²SCAN": 10.8}, {"member": "zinc-blende GaAs", "HSE06": 11.0, "DD-r²SCAN": 11.2, "r²SCAN": 11.3}, {"member": "α-Al2O3", "HSE06": 10.7, "DD-r²SCAN": 9.3, "r²SCAN": 10.8}, {"member": "α-quartz", "note": "This volume may depend on the supercell."}, {"member": "β-Ga2O3", "HSE06": 10.6, "DD-r²SCAN": 10.2, "r²SCAN": 10.6}, {"member": "β-Si3N4", "HSE06": 11.5, "DD-r²SCAN": 11.3, "r²SCAN": 11.6}]}]}